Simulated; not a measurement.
{"formula": "Cm(NO3)(OH)2", "space_group": "P2_1", "property": "magnetic ground state among collinear orders", "method": {"name": "r²SCAN+rVV10", "program": "dft", "known_error": "On compounds of Ce, Yb and the actinides in our tests, it told rightly whether a magnet has a net moment or is an antiferromagnet in 29 of 41, and gave moments to 30 of 43 that have no magnetic order."}, "notes": ["The moments are spins alone, and a site's is that within a sphere whose radius is about 0.4 of its atom's shortest bond.", "The values with spin–orbit coupling rest on a further run, with no atom moved and the spins started along c. All the others leave it out.", "Nearly all the compounds of Cm from which the hull is built are copies of like elements' compounds, so a missing competing phase is likelier than usual.", "The gap in r²SCAN+rVV10 is typically 20 to 30% too narrow, by our tests.", "With spin–orbit coupling a gap in r²SCAN+rVV10 is usually too narrow, so it needn't be nearer the real one than the gap without."], "caution": "Some of these results are doubtful; see the notes after them.", "structure": {"cell": {"a": 6.284, "b": 3.801, "c": 7.671, "beta": 98.02}, "sites": [["Cm", "2a", 0.233, 0, 0.4017], ["N", "2a", 0.2804, 0.3877, 0.0621], ["H", "2a", 0.1077, 0.9947, 0.7644], ["H", "2a", 0.3356, 0.4795, 0.6904], ["O", "2a", 0.0281, 0.0021, 0.6467], ["O", "2a", 0.158, 0.1272, 0.065], ["O", "2a", 0.3139, 0.527, 0.9252], ["O", "2a", 0.3717, 0.502, 0.2105], ["O", "2a", 0.3769, 0.4936, 0.5736]], "relaxed_in": "r²SCAN+rVV10", "starting_structure": "a guess, made by putting other elements into another crystal's structure, with its cell estimated from like compounds, by learned potentials and a fit to DFT's volumes"}, "values": {"magnetic_order": "antiferromagnetic", "kind_of_order_is_decided_in_this_method": true, "net_moment_μB_per_formula_unit": 0.0, "site_moments_μB": {"Cm": [6.48, -6.48]}, "with_spin_orbit": {"sizes_of_spin_moments_μB": {"Cm": 6.3}}, "without_it_on_the_same_k_points": {"sizes_of_spin_moments_μB": {"Cm": 6.48}}, "list_of_orders": [{"order": "the ground state's order (spins opposed in all of the Cm–Cm pairs at 3.80 Å, half at 3.97 Å, none at 6.29 Å and half at 6.71 Å)", "energy_meV_per_magnetic_atom": -6.1}, {"order": "spins opposed in all of the Cm–Cm pairs at 3.80 Å, half at 3.97 Å, all at 6.29 Å and half at 6.71 Å", "energy_meV_per_magnetic_atom": -6.1}, {"order": "spins opposed in none of the Cm–Cm pairs at 3.80 Å, all at 3.97 Å, none at 6.29 Å and all at 6.71 Å", "energy_meV_per_magnetic_atom": -5.5}, {"order": "spins opposed in none of the Cm–Cm pairs at 3.80 Å, all at 3.97 Å, none at 6.29 Å and none at 6.71 Å", "energy_meV_per_magnetic_atom": -5.5}, {"order": "parallel spins", "energy_meV_per_magnetic_atom": 0}]}, "ground_state": {"method": "r²SCAN+rVV10", "program": "dft", "energy_above_hull_meV_per_atom": 0}, "notes_on_the_results": {"notes": ["By their coarse meshes of k-points, the list's energies can be several meV off.", "Spins are opposed in all of the Cm–Cm pairs at 3.80 Å and in half at 3.96 Å. The spins form alternating (012) layers, 2.7 Å apart.", "This is the lowest state found from ten collinear starts. The list's distances and energies, per Cm, are from rougher runs with fewer k-points, on the structure relaxed from parallel spins. With the two compared states relaxed and with the full k-points, this state lies 6.2 meV per Cm below parallel spins. The list leaves out further states, from −3.7 up."]}}